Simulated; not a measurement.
{"series": "added HF (2/3 for each (1×1) cell), on bare (10-10) faces of the class: nitride", "what_changes": "the material, and with it the slab's cell and thickness", "about": "These values are gathered from the members' own records, and the series may have further members that aren't given here. A pair of members is compared in the methods that have both. The methods disagree on it if two put it in opposite orders, each by more than any stated margin, and it's otherwise too close to tell if one is within that margin. Signs are counted likewise. A percentage is null where the mean size is within the margin. Agreement between methods doesn't show that they're right.", "quantities": [{"quantity": "the mean energy of HF(g) → HF(surface, split or whole), in eV", "methods_and_checks": ["r²SCAN+rVV10, on the lowest structures that a search on learned potentials and DFT's relaxations found. A mean or a change counts from the starting surface. RPBE, rev-vdW-DF2 and HSE06 are single points on the r²SCAN+rVV10 structures and lattice, and of those only rev-vdW-DF2 has dispersion. The cell keeps the untreated lattice, so a modified layer can be strained. Energies have no zero-point, thermal or spin–orbit terms, and none is a barrier. These values haven't been checked against measurements."], "members": [{"member": "bare AlN(10-10), at 4.3 per nm²", "note": "The added atoms lie on the surface, and break none of its back bonds. Still whole: 0 of the 4 HF.", "r²SCAN+rVV10": -3.81, "RPBE": -3.23, "rev-vdW-DF2": -3.54, "HSE06": -3.58}, {"member": "bare GaN(10-10), at 4.1 per nm²", "note": "The added atoms lie on the surface, and break none of its back bonds. Still whole: 0 of the 4 HF.", "r²SCAN+rVV10": -2.94, "RPBE": -2.37, "rev-vdW-DF2": -2.67, "HSE06": -2.73}], "agreement": {"margin": 0.03, "all methods": {"on_each_member's_sign": {"agree": 2, "disagree": 0}, "on_each_pair's_order": {"agree": 1, "disagree": 0}}, "RPBE against r²SCAN+rVV10": {"on_each_member's_sign": {"agree": 2, "disagree": 0}, "on_each_pair's_order": {"agree": 1, "disagree": 0}, "mean_difference": 0.575, "mean_absolute_difference_as_percent_of_the_mean_size": 17.0, "mean_absolute_difference_in_changes_between_members_as_percent_of_their_mean_size": 1.1}, "rev-vdW-DF2 against r²SCAN+rVV10": {"on_each_member's_sign": {"agree": 2, "disagree": 0}, "on_each_pair's_order": {"agree": 1, "disagree": 0}, "mean_difference": 0.27, "mean_absolute_difference_as_percent_of_the_mean_size": 8.0, "mean_absolute_difference_in_changes_between_members_as_percent_of_their_mean_size": 0.0}, "HSE06 against r²SCAN+rVV10": {"on_each_member's_sign": {"agree": 2, "disagree": 0}, "on_each_pair's_order": {"agree": 1, "disagree": 0}, "mean_difference": 0.22, "mean_absolute_difference_as_percent_of_the_mean_size": 6.5, "mean_absolute_difference_in_changes_between_members_as_percent_of_their_mean_size": 2.3}}}, {"quantity": "the rise of the vacuum level over the slab's inside, in eV", "methods_and_checks": ["r²SCAN+rVV10, on the lowest structures that a search on learned potentials and DFT's relaxations found. A mean or a change counts from the starting surface. RPBE, rev-vdW-DF2 and HSE06 are single points on the r²SCAN+rVV10 structures and lattice, and of those only rev-vdW-DF2 has dispersion. The cell keeps the untreated lattice, so a modified layer can be strained. Energies have no zero-point, thermal or spin–orbit terms, and none is a barrier. These values haven't been checked against measurements."], "members": [{"member": "bare AlN(10-10), at 4.3 per nm²", "r²SCAN+rVV10": 1.56, "RPBE": 1.55, "rev-vdW-DF2": 1.47, "HSE06": 1.68}, {"member": "bare GaN(10-10), at 4.1 per nm²", "r²SCAN+rVV10": 1.42, "RPBE": 1.42, "rev-vdW-DF2": 1.33, "HSE06": 1.57}], "agreement": {"margin": 0.03, "all methods": {"on_each_member's_sign": {"agree": 2, "disagree": 0}, "on_each_pair's_order": {"agree": 1, "disagree": 0}}, "RPBE against r²SCAN+rVV10": {"on_each_member's_sign": {"agree": 2, "disagree": 0}, "on_each_pair's_order": {"agree": 1, "disagree": 0}, "mean_difference": -0.005, "mean_absolute_difference_as_percent_of_the_mean_size": 0.3, "mean_absolute_difference_in_changes_between_members_as_percent_of_their_mean_size": 7.1}, "rev-vdW-DF2 against r²SCAN+rVV10": {"on_each_member's_sign": {"agree": 2, "disagree": 0}, "on_each_pair's_order": {"agree": 1, "disagree": 0}, "mean_difference": -0.09, "mean_absolute_difference_as_percent_of_the_mean_size": 6.0, "mean_absolute_difference_in_changes_between_members_as_percent_of_their_mean_size": 0.0}, "HSE06 against r²SCAN+rVV10": {"on_each_member's_sign": {"agree": 2, "disagree": 0}, "on_each_pair's_order": {"agree": 1, "disagree": 0}, "mean_difference": 0.135, "mean_absolute_difference_as_percent_of_the_mean_size": 9.1, "mean_absolute_difference_in_changes_between_members_as_percent_of_their_mean_size": 21.4}}}]}